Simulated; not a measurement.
{"formula": "LaIr2GaP", "space_group": "P4/nmm", "property": "plasma frequency and Fermi velocity", "method": {"name": "r²SCAN", "program": "The DFT code and BoltzTraP2 26.3.1", "known_error": "In our tests on 28 metals, its plasma frequencies missed the measured ones by 13% in the median and were mostly too high, most of all in the magnets Fe and FeSn, at 1.7 and 2.6 times the measured."}, "notes": ["BoltzTraP2 interpolated the bands from 720 irreducible k-points. The sums over the Fermi surface are at 300 K, without spin–orbit coupling. The plasma frequency is Drude's, unscreened. All electrons are taken to have one mean free path λ, which isn't calculated. Correlations that make electrons heavier are left out."], "values": {"plasma_frequency_eV": 4.22, "rms_fermi_velocity_1e5_m_per_s": 4.65, "resistivity_times_mean_free_path_1e-16_ohm_m2": 13.4, "lowest_plasma_frequency_eV": 3.6, "highest_plasma_frequency_eV": 4.51, "resistivity_times_mean_free_path_along_best_axis_1e-16_ohm_m2": 11.6, "resistivity_times_mean_free_path_along_worst_axis_1e-16_ohm_m2": 19.1}, "structure": {"origin_choice": 2, "cell": {"a": 4.122, "c": 10.404}, "sites": [["La", "2c", 0.25, 0.25, 0.2507], ["Ir", "2a", 0.75, 0.25, 0], ["Ir", "2c", 0.25, 0.25, 0.6507], ["Ga", "2b", 0.75, 0.25, 0.5], ["P", "2c", 0.25, 0.25, 0.872]], "relaxed_in": "r²SCAN", "starting_structure": "a guess, made by putting other elements into another crystal's structure, and relaxing or resizing it with learned potentials"}, "ground_state": {"method": "r²SCAN", "program": "dft", "energy_above_hull_meV_per_atom": 23, "magnetic_order": "none"}, "notes_on_the_results": {"notes": ["The plasma frequency is 4.51 eV in the ab plane and 3.60 along c, with a root mean square of 4.22. On their own k-mesh, these sums have 0.56 states per eV and atom at the Fermi level.", "The resistivity times λ is 11.6 × 10⁻¹⁶ Ω m² in the ab plane and 19.1 along c, with a harmonic mean of 13.4."]}, "run_times": {"this_property": ["r²SCAN single point with band energies (10 atoms, 256 k-points, bands at 50 k-points): 25 s on 4 vCPUs (Intel Xeon).", "r²SCAN single point with band energies, 6 runs (10 atoms, 256 k-points): from 10 s (bands at 126 k-points) to 26 s (bands at 720 k-points) on 16 vCPUs (AMD EPYC), summing to 99 s.", "BoltzTraP2, band interpolation and Boltzmann transport, 4 runs (10 atoms, 6 bands): from 3 s (50 irreducible k-points) to 6 s (720 irreducible k-points) on 4 vCPUs (Intel Xeon), summing to 17 s.", "Together these used 29 vCPU-minutes."]}}